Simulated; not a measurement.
{"property": "local vibrational modes of a defect", "host": "α-quartz SiO₂", "formula": "SiO2", "defect": "B on a site of Si paired with a vacancy of O", "symbol": "B_Si–v_O", "charge": "0", "space_group_of_the_host": "P3_221", "series": ["Local modes of B on a site of Si paired with another defect, in α-quartz SiO₂", "Local modes of B_Si–v_O in α-quartz SiO₂, by charge", "Local modes of B_Si–v_O(0) across hosts"], "method": "Every value is calculated by DFT, and not measured, in the plane-wave PAW program VASP 6.6.1, and is in the meta-GGA r²SCAN unless it's under another method's name. The cell has 72 sites, on the lattice of r²SCAN in our DFT code, with one mean-value k-point, a cutoff of 500 eV and the PAW files B_GW, O_GW_new and Si. Each run began with a rough one in PBEsol. The form and spin that it starts from were the lowest at this charge in HSE06, in a search of many sites, shapes and spins in our DFT code, on an earlier build, in which this charge is stable for some Fermi levels. That leaves out states whose carrier spreads into the host's bands. Such a search misses a lower form in about 4% of cases. r²SCAN relaxed that start, and moved the light atom (B#1) by ±0.02 Å along three axes. The other force constants began as the perfect supercell's in r²SCAN, with guessed springs for new bonds. Those that a local mode needs were then calculated, by further moves along it, until at least 95% of it lay along calculated moves. That analysis is by our own code. To compare methods, the screened hybrid HSE06 and the GGAs PBEsol and RPBE were each set to relax the defect in that cell, and to move it there along the highest of those modes, up to three (only the highest of a degenerate set), allowing for a small change in their shape. As a check, r²SCAN did the same in a larger cell, of 144 sites. All keep that one lattice. Each method's own would change its values. There is no dispersion term, spin–orbit coupling, temperature or zero-point expansion of the lattice.", "lab_check": "For modes of heavier atoms, r²SCAN passed a check against 45 measured lines in semiconductors, with none in an oxide. It found no mode for one. Its harmonic values of the rest were 2.0% off on average and 9% at worst, and its changes between defects in one host were 8% off, with the right sign in 269 of the 270 that were over 3%. HSE06 was about 2% off, and PBEsol and RPBE 3 to 4% too low. Over both H and heavier atoms, 45 isotope shifts were 4.6% off. Most of the measured lines were read in abstracts, reviews and tables, and no mode in a gap of the host's bands was among them.", "known_error": "In 95 defects in oxides, nitrides and other crystals with wide gaps, a cell of about twice this size changed local modes by 0.5% on average and 2.6% at most, but for one that relaxed otherwise. A 2×2×2 k-mesh changed those of about 120 defects by 0.2% on average and 3% at most. Harder PAW files at 950 eV changed 115 defects' modes by 0.5% on average and 7% at most. Moving every atom changed three defects' by at most 0.2%. A mode near a band's edge can count as local in one cell and not in another, and one can be missed if it's weakly localised, above all in a gap, or if it lies mostly on a displaced neighbour. Under 1,000 cm⁻¹ HSE06's values, which come from its forces, are now and then rough. ", "definitions": "A local mode here lies outside the perfect crystal's phonon bands (over 1% above their top, or in a gap and 2.5% clear of them), and has at least 30% of its kinetic energy on the light atoms and their neighbours. The defect's other atoms may have modes of their own, which are given apart, and only where they were calculated and lie over 2% above the bands. The point group is that of the atoms within about 3 Å of the defect, to 0.05 Å. Modes that it makes degenerate are given as one, at their mean, since the cell's shape and its k-points can split them, and can lower the point group too. Wavenumbers are harmonic unless they're called anharmonic, and are for each element's commonest isotope. Whether a mode shows in infrared absorption or Raman scattering isn't calculated. A light atom's force constants and own wavenumbers are with every other atom held, along its three principal axes, and aren't lines of a spectrum. Its quartiles are those of the wavenumbers among which its kinetic energy along that axis is shared once all atoms move. Inside the host's bands these are rough, since they rest mostly on the perfect crystal's force constants, and are no sharp lines. A small v is a vacancy.", "structure_in_r²SCAN": {"shape": "One B lies 0.59 Å from a 4-fold site of Si, with 3 O at 1.36 to 1.37 Å. A 2-fold site of O is empty, 2.21 Å from the B.", "point_group": "C1", "atoms_Å": {"B#1": "0.000 0.000 0.000", "O#2": "0.933 0.077 0.990", "O#3": "-0.774 1.103 -0.230", "O#4": "-0.189 -1.125 -0.762", "Si#5": "0.660 -2.368 -1.364", "Si#6": "-1.759 1.737 -1.352", "Si#7": "1.952 -0.415 2.137", "Si#8": "-2.839 -0.444 2.165"}, "largest_force_left_eV/Å": 0.01}, "electrons_in_r²SCAN": {"net_spin_μB": 1, "moments_in_the_atoms'_spheres_μB": {"Si#8": 0.28}, "least_gap_within_one_spin_at_the_k_point_eV": 4.86, "energies_of_other_net_spins_above_it_unrelaxed_eV": {"3 μB": 7.2}}, "top_of_the_host's_phonon_bands_in_r²SCAN": "1226 cm⁻¹, from the force constants of a perfect cell of 144 sites. Those lack the long-range field of the longest longitudinal optical waves, which may lie higher, or in a gap. Without that field a gap among the optical bands can also close, and a mode in it then isn't listed.", "local_modes": [{"r²SCAN_wavenumber_cm⁻¹": 1363, "degeneracy": 1, "lies": "11% above the host's phonon bands", "motion": "It mainly stretches O#2–B#1.", "shares_of_its_kinetic_energy": {"B#1": 0.53, "O#2": 0.31, "O#3": 0.04, "O#4": 0.02}, "moves_for_a_longest_of_1": {"B#1": "-0.70 0.04 -0.72", "O#2": "0.43 -0.03 0.47", "O#3": "0.13 -0.16 0.08", "O#4": "0.03 0.13 0.11"}, "changes_of_bonds_with_those_moves": {"B#1–O#2": 1.63, "B#1–O#3": -0.76, "B#1–O#4": -0.63}, "direction_of_B#1's_move": "44° from the c axis", "isotopes_in_r²SCAN": [{"change": "¹⁰B in place of ¹¹B at B#1", "wavenumber_cm⁻¹": 1400, "shift_cm⁻¹": 36.4}, {"change": "¹⁸O in place of ¹⁶O at O#2", "wavenumber_cm⁻¹": 1345, "shift_cm⁻¹": -18.5}], "by_method_cm⁻¹": {"r²SCAN": 1363, "HSE06": 1387, "PBEsol": 1352, "RPBE": 1328, "r²SCAN in the larger cell": 1361}, "methods'_range_as_%_of_their_mean": 4.4}, {"r²SCAN_wavenumber_cm⁻¹": 1340, "degeneracy": 1, "lies": "9% above the host's phonon bands", "shares_of_its_kinetic_energy": {"B#1": 0.54, "O#3": 0.19, "O#4": 0.14}, "moves_for_a_longest_of_1": {"B#1": "0.24 -0.94 -0.25", "O#2": "0.07 0.01 0.09", "O#3": "-0.29 0.37 -0.15", "O#4": "-0.02 0.36 0.21"}, "changes_of_bonds_with_those_moves": {"B#1–O#2": 0.18, "B#1–O#3": 1.34, "B#1–O#4": -1.28}, "direction_of_B#1's_move": "76° from the c axis", "isotopes_in_r²SCAN": [{"change": "¹⁰B in place of ¹¹B at B#1", "wavenumber_cm⁻¹": 1376, "shift_cm⁻¹": 36.6}], "by_method_cm⁻¹": {"r²SCAN": 1340, "HSE06": 1365, "PBEsol": 1325, "RPBE": 1298, "r²SCAN in the larger cell": 1334}, "methods'_range_as_%_of_their_mean": 5.0}, {"r²SCAN_wavenumber_cm⁻¹": 927, "degeneracy": 1, "lies": "in the gap between the host's phonon bands, from 861 to 1062 cm⁻¹", "shares_of_its_kinetic_energy": {"O#4": 0.26, "Si#5": 0.23, "B#1": 0.17, "O#2": 0.1, "Si#7": 0.1, "O#3": 0.06}, "moves_for_a_longest_of_1": {"B#1": "0.33 0.66 0.65", "O#2": "0.36 -0.32 0.37", "O#3": "-0.23 -0.15 -0.38", "O#4": "-0.62 0.73 0.28", "Si#5": "0.38 -0.54 -0.29", "Si#6": "0.11 -0.02 0.14", "Si#7": "-0.29 0.12 -0.33"}, "changes_of_bonds_with_those_moves": {"B#1–O#2": -0.24, "B#1–O#3": -0.16, "B#1–O#4": 0.28}, "isotopes_in_r²SCAN": [{"change": "¹⁰B in place of ¹¹B at B#1", "wavenumber_cm⁻¹": 934, "shift_cm⁻¹": 7.2}], "by_method_cm⁻¹": {"r²SCAN": 927, "HSE06": 935, "PBEsol": 906, "RPBE": 894, "r²SCAN in the larger cell": 919}, "methods'_range_as_%_of_their_mean": 4.5}, {"r²SCAN_wavenumber_cm⁻¹": 897, "degeneracy": 1, "lies": "in the gap between the host's phonon bands, from 861 to 1062 cm⁻¹, but so near them that the longest longitudinal optical waves, which the cell lacks, may reach it", "shares_of_its_kinetic_energy": {"Si#6": 0.28, "O#3": 0.22, "B#1": 0.17, "Si#7": 0.14, "O#2": 0.09}, "moves_for_a_longest_of_1": {"B#1": "0.71 -0.59 0.39", "O#2": "0.35 -0.07 0.50", "O#3": "0.56 -0.35 0.69", "O#4": "-0.07 -0.10 -0.20", "Si#5": "-0.05 0.13 0.08", "Si#6": "-0.50 0.35 -0.53", "Si#7": "-0.35 0.14 -0.42"}, "changes_of_bonds_with_those_moves": {"B#1–O#2": -0.14, "B#1–O#3": 0.23}, "isotopes_in_r²SCAN": [{"change": "¹⁰B in place of ¹¹B at B#1", "wavenumber_cm⁻¹": 904, "shift_cm⁻¹": 6.7}]}], "light_atoms_in_r²SCAN": [{"atom": "B#1", "neighbours_Å": {"O#2": 1.363, "O#3": 1.367, "O#4": 1.372}, "principal_axes": [{"axis": "0.73 -0.34 0.59", "force_constant_eV/Å²": 52.0, "own_wavenumber_cm⁻¹": 1134, "quartiles_cm⁻¹": [900, 1340, 1360]}, {"axis": "0.01 0.87 0.48", "force_constant_eV/Å²": 50.0, "own_wavenumber_cm⁻¹": 1111, "quartiles_cm⁻¹": [930, 1340, 1340]}, {"axis": "0.68 0.35 -0.64", "force_constant_eV/Å²": 13.4, "own_wavenumber_cm⁻¹": 576, "quartiles_cm⁻¹": [550, 640, 640]}]}], "bonds_by_method_Å": {"mean from B#1 to O#2, O#3 and O#4": {"r²SCAN": 1.367, "HSE06": 1.363, "PBEsol": 1.371, "RPBE": 1.379, "r²SCAN in the larger cell": 1.368}}, "host_crystal": {"primitive_cell_Å": ["4.9192 0.0000 0.0000", "-2.4596 4.2602 0.0000", "0.0000 0.0000 5.4160"], "supercell_matrices": {"72 sites": [[-1, -2, -1], [1, 2, -1], [2, 0, -1]]}}, "run_times": ["r²SCAN relaxation, force constants and local modes, in VASP, in the small cell (71 atoms): 3,886 s on 16 vCPUs (AMD EPYC).", "HSE06 relaxation and displacements, in VASP, in the small cell (71 atoms): 3,261 s on 32 vCPUs (AMD EPYC).", "PBEsol relaxation and displacements, in VASP, in the small cell (71 atoms): 1,128 s on 16 vCPUs (AMD EPYC).", "RPBE relaxation and displacements, in VASP, in the small cell (71 atoms): 977 s on 16 vCPUs (AMD EPYC).", "r²SCAN relaxation and displacements, in VASP, in the main cell (143 atoms): 4,153 s on 32 vCPUs (AMD EPYC).", "r²SCAN single point at another spin, in VASP, in the small cell (71 atoms): 197 s on 16 vCPUs (AMD EPYC)."]}